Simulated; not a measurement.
{"formula": "GeIrS", "space_group": "P2_1/c", "property": "phonon spectrum", "method": {"name": "harmonic phonons by finite displacements in r²SCAN", "program": "The DFT code for the forces and phonopy 4.13 for the interpolation, with our own scripts for the force constants and sums", "known_error": "In our tests of r²SCAN on insulators without moments, the highest optical frequency at Γ, without any longitudinal shift, was typically 1.3% from the measured one (91 crystals) and the entropy at 298 K 1.2% (62), with nine in ten within about 6 and 4%, but one soft polar mode was 30% too low."}, "notes": ["The force constants are from frozen waves at 8 distinct wavevectors, on a superlattice that is at least 11 Å across.", "The LO–TO splitting is from Born charges and ε∞ found by perturbation theory with r²SCAN.", "The sums over the modes are given whether or not the crystal survives to each temperature, and leave out anharmonicity and thermal expansion.", "An instability between the calculated wavevectors could be missed, as could a weak one to a uniform strain.", "The Debye temperature is that of a Debye spectrum with the same mean frequency, and can lie far from the usual one, which rests on the sound waves.", "The dispersion's lines are in the reciprocal axes of the conventional cell, and run from Γ up to the wave that doubles the primitive cell. A point with * is interpolated, which is least sure for the lowest branches, and can make a real mode imaginary. At ζ = 0 the longitudinal modes have their shift for that direction.", "Wavevectors q are in the reciprocal axes of the conventional cell.", "The values leave out spin–orbit coupling."], "values": {"has_imaginary_modes": false, "highest_frequency_cm-1": 371, "optical_frequencies_at_gamma_cm-1": [107, 111, 120, 128, 131, 133, 150, 169, 175, 191, 196, 201, 202, 209, 211, 215, 236, 268, 275, 292, 296, 304, 305, 305, 313, 319, 324, 327, 333, 334, 342, 355, 371], "frequencies_at_zone_boundary_cm-1": {"q = (1/2, 0, 0)": [70, 75, 88, 88, 120, 129, 137, 137, 143, 145, 150, 164, 182, 193, 196, 202, 203, 213, 218, 257, 276, 283, 288, 294, 298, 310, 311, 318, 320, 323, 336, 340, 345, 350, 350, 355], "q = (0, 0, 1/2)": [74, 74, 85, 85, 124, 124, 132, 132, 148, 148, 150, 150, 192, 192, 197, 197, 206, 206, 236, 236, 288, 288, 299, 299, 304, 304, 312, 312, 318, 318, 337, 337, 343, 343, 356, 356], "q = (0, 1/2, 0)": [75, 75, 90, 90, 120, 120, 132, 132, 147, 147, 159, 159, 189, 189, 201, 201, 207, 207, 230, 230, 278, 278, 293, 293, 307, 307, 310, 310, 326, 326, 334, 334, 343, 343, 353, 353], "q = (1/2, 0, 1/2)": [92, 92, 100, 100, 118, 118, 122, 122, 149, 149, 168, 168, 182, 182, 200, 200, 208, 208, 227, 227, 281, 281, 295, 295, 304, 304, 313, 313, 319, 319, 336, 336, 339, 339, 356, 356], "q = (1/2, 1/2, 1/2)": [97, 97, 102, 102, 133, 133, 137, 137, 145, 145, 165, 165, 184, 184, 187, 187, 203, 203, 224, 224, 284, 284, 299, 299, 308, 308, 321, 321, 323, 323, 342, 342, 350, 350, 350, 350], "q = (0, 1/2, 1/2)": [100, 100, 113, 113, 116, 116, 126, 126, 147, 147, 153, 153, 188, 188, 193, 193, 202, 202, 230, 230, 295, 295, 299, 299, 304, 304, 319, 319, 330, 330, 334, 334, 347, 347, 351, 351], "q = (1/2, 1/2, 0)": [103, 103, 111, 111, 124, 124, 132, 132, 146, 146, 153, 153, 182, 182, 193, 193, 205, 205, 233, 233, 287, 287, 291, 291, 308, 308, 316, 316, 331, 331, 339, 339, 343, 343, 353, 353]}, "dispersion_cm-1": {"(ζ, 0, 0)": {"ζ = 0": [0, 0, 0, 107, 111, 120, 128, 131, 133, 151, 169, 175, 191, 196, 201, 206, 209, 211, 215, 254, 268, 275, 292, 305, 305, 305, 305, 313, 319, 324, 327, 333, 334, 342, 355, 371], "ζ = 1/4*": [42, 43, 74, 106, 107, 123, 130, 134, 137, 149, 162, 171, 187, 195, 199, 203, 205, 212, 217, 256, 272, 279, 291, 299, 300, 307, 309, 315, 320, 325, 333, 335, 338, 342, 353, 366], "ζ = 1/2": [70, 75, 88, 88, 120, 129, 137, 137, 143, 145, 150, 164, 182, 193, 196, 202, 203, 213, 218, 257, 276, 283, 288, 294, 298, 310, 311, 318, 320, 323, 336, 340, 345, 350, 350, 355]}, "(0, ζ, 0)": {"ζ = 0": [0, 0, 0, 107, 111, 120, 128, 131, 136, 150, 169, 175, 191, 196, 202, 209, 209, 211, 219, 236, 268, 277, 292, 296, 305, 305, 309, 313, 319, 327, 328, 334, 334, 342, 355, 371], "ζ = 1/4*": [38, 49, 77, 104, 116, 117, 127, 128, 137, 151, 165, 169, 190, 195, 200, 203, 208, 210, 222, 234, 273, 279, 293, 295, 304, 305, 310, 312, 322, 329, 329, 337, 340, 341, 350, 366], "ζ = 1/2": [75, 75, 90, 90, 120, 120, 132, 132, 147, 147, 159, 159, 189, 189, 201, 201, 207, 207, 230, 230, 278, 278, 293, 293, 307, 307, 310, 310, 326, 326, 334, 334, 343, 343, 353, 353]}, "(0, 0, ζ)": {"ζ = 0": [0, 0, 0, 107, 111, 120, 128, 131, 133, 151, 169, 175, 191, 196, 201, 205, 209, 211, 215, 252, 270, 275, 292, 298, 305, 305, 305, 313, 319, 324, 331, 333, 334, 342, 355, 371], "ζ = 1/4*": [42, 45, 77, 99, 111, 122, 126, 130, 141, 150, 162, 164, 191, 195, 199, 201, 204, 211, 224, 247, 277, 281, 295, 299, 302, 309, 310, 312, 318, 324, 331, 332, 340, 346, 351, 366], "ζ = 1/2": [74, 74, 85, 85, 124, 124, 132, 132, 148, 148, 150, 150, 192, 192, 197, 197, 206, 206, 236, 236, 288, 288, 299, 299, 304, 304, 312, 312, 318, 318, 337, 337, 343, 343, 356, 356]}}, "density_of_states": {"bin_width_cm-1": 20, "percent_of_modes": [0, 0, 1, 2, 4, 7, 9, 8, 3, 10, 7, 4, 1, 2, 10, 12, 10, 10, 1]}, "mean_frequency_cm-1": 228, "mean_frequency_by_element_cm-1": {"Ge": 222, "Ir": 153, "S": 310}, "debye_temperature_of_the_mean_frequency_K": 438, "widest_gap_cm-1": 8, "branch_groups": [{"branches": 20, "range_cm-1": [0, 259], "kinetic_energy_percent": {"Ir": 55, "Ge": 40}}, {"branches": 16, "range_cm-1": [267, 371], "kinetic_energy_percent": {"S": 69, "Ge": 25}}], "zero_point_energy_meV_per_atom": 42.5, "vibrational_free_energy_meV_per_atom": {"50 K": 42, "100 K": 40, "200 K": 27, "298 K": 5, "600 K": -106, "1000 K": -311}, "vibrational_entropy_J_per_K_mol_atoms": {"50 K": 1.6, "100 K": 6.8, "200 K": 17.9, "298 K": 26.3, "600 K": 42.7, "1000 K": 55.2}, "isochoric_heat_capacity_J_per_K_mol_atoms": {"50 K": 4.0, "100 K": 11.7, "200 K": 19.7, "298 K": 22.3, "600 K": 24.2, "1000 K": 24.7}, "isochoric_specific_heat_at_298_K_J_per_g_K": 0.225, "mean_on_site_force_constant_N_per_m": {"Ge": 234, "Ir": 307, "S": 188}, "rms_displacement_along_one_axis_at_298_K_Å": {"Ge": 0.061, "Ir": 0.052, "S": 0.062}, "rms_displacement_along_one_axis_at_0_K_Å": {"Ge": 0.035, "Ir": 0.026, "S": 0.043}, "rms_displacement_by_axis_at_298_K_Å": {"Ge": {"a": 0.062, "b": 0.059, "c": 0.059}, "Ir": {"a": 0.054, "b": 0.051, "c": 0.053}, "S": {"a": 0.062, "b": 0.06, "c": 0.062}}}, "structure": {"cell": {"a": 5.955, "b": 5.985, "c": 6.099, "beta": 112.92}, "sites": [["Ge", "4e", 0.1631, 0.1347, 0.3194], ["Ir", "4e", 0.2376, 0.5028, 0.2111], ["S", "4e", 0.3406, 0.6169, 0.6289]], "relaxed_in": "r²SCAN", "starting_structure": "a guess, made by putting other elements into a known structure and scaling its cell"}, "ground_state": {"method": "r²SCAN", "program": "dft", "energy_above_hull_meV_per_atom": 0, "magnetic_order": "none"}, "notes_on_the_results": {"notes": ["The optical frequencies at Γ are without the shift of the longitudinal modes, which takes none above the highest.", "The zone's boundary is listed only where a wave doubles the cell. The softest mode there has 66% of its kinetic energy on Ir and 27% on Ge, and moves the atoms mostly along c.", "The remaining notes are on the crystal's structure and ground state.", "At its size, the gap in r²SCAN is typically 20 to 40% too narrow, by our tests, and can be under half the real one."]}, "run_times": {"this_property": ["r²SCAN single point, 19 runs (12 atoms, 128 k-points): 26 to 57 s each on 4 vCPUs (Intel Xeon), summing to 15 min.", "r²SCAN single point, 63 runs (24 atoms, 64 k-points): 18 to 70 s each on 16 vCPUs, summing to 33 min.", "r²SCAN DFPT permittivity and Born charges with their ground state (12 atoms, 120 k-points, 504-point k-mesh for the density and further k-points of its own for the field's response): 4.0 min on 16 vCPUs (Intel Xeon).", "phonopy, phonon spectrum and thermal properties from given force constants (12 atoms): 5 s on 4 vCPUs (AMD EPYC).", "phonopy, phonon density of states from given force constants (12 atoms): 3 s on 4 vCPUs (AMD EPYC).", "phonopy, phonon dispersion from given force constants (12 atoms): 2 s on 4 vCPUs (AMD EPYC).", "Together these used 11 vCPU-hours."]}}